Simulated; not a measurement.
{"property": "binding of a point defect to a dislocation", "host": "Au", "host_structure": "fcc", "dislocation": "1/2⟨110⟩ 60° dislocation", "burgers_vector": "1/2⟨110⟩, 2.89 Å long", "line": "⟨110⟩", "glide_plane": "{111}", "defect": "Cu in place of Au", "series": ["Substitutes for Au, and its vacancy, at the 1/2⟨110⟩ 60° dislocation in Au, by defect", "Cu in place of Au at the dislocations of Au, by dislocation", "Substitutional Cu at the 1/2⟨110⟩ 60° dislocation in fcc elements, by host"], "definition": "The defect's energy in the perfect crystal less that at its best place found at the core, each over the same cell without it, so that a positive value means attraction. The defect is defined by the atoms added and removed, and may take any shape.", "cell": "A periodic cell of 630 atoms, 8.7 Å long along the line, has two straight dislocations of opposite sign. Each lies 22 Å from the nearest other, and the cell was strained to cancel its mean normal stresses across the line, which leaves shear stresses of up to 0.6 GPa. Like dislocations repeat every 44 Å on a glide plane, which makes a split or spread core narrower than a lone one. One dislocation takes the defect.", "method": "Plane-wave PAW DFT in our DFT code, at 0 K, with no vibrations or spin–orbit coupling. Every run has a cutoff of 330 eV (the middle of its fade, and below the program's default for many elements), with our DFT code's larger frozen core for Au, and Gaussian smearing of 0.25 eV. PBEsol relaxed the structures, at its own lattice. The values in r²SCAN and RPBE are single points on those, scaled to each one's own volume. Each supercell's energy follows our DFT code's search for lower electronic states, magnetic ones included. The reference is a perfect supercell of 243 atoms with the same length along the line. Forces are under 0.02 eV/Å, with the atoms over 12 Å across the line from the defect held, on a 1×1×2 k-mesh that is shifted by a quarter step. Half-shifted meshes of 2×2×7 and 3×3×7 in the two cells, run from the same moments with no new search, change PBEsol's binding by +0.00 eV, which is added to each method's value. They also decide between places within 0.08 eV.", "search": "At the core the learned potential PET-MAD made 41 relaxations, from unlike sites and from random leaps. DFT relaxed 5 structures: the lowest of those and some sites picked for their strain or bonding. The perfect crystal was searched likewise, with 1 in DFT.", "known_errors": "This kind of calculation narrowly missed its check against measurements. r²SCAN gave 9 of 13 bindings within a factor of 1.5 (median error 18%), while H in Al, N in Fe, O in Ta and Ag in Al were 36 to 70% too weak. Differences between like cases had 13 of 16 signs right, but a median error of 53%, where 50% was allowed. That covers only the hosts Al, Fe, Ni, Cu, Ag, Ta and W. In a test with embedded-atom potentials, this cell bound a vacancy 15% more strongly in Al and 26% more strongly in Cu than a cell over twice as wide. In 5 DFT repeats, a line at least half as long again changed the binding by 0.015 eV (3%) on average. In 11 random cases, a search twice as wide and from another seed changed none by over 0.03 eV (3%). On nine bindings in Al, Cu, Mo and W, eight of them in smaller cells, r²SCAN in VASP differed by 0.012 eV (2%) on average, and by at most 0.035 eV (9%). On 27 in Al, Nb and Ta it differed by 0.029 eV (4%) on average, and most for Fe, whose moments differed too: by 0.12 eV (14%) in Ta, and by 0.23 eV in Nb, where our DFT code found no binding. In 58 tests of r²SCAN, PBEsol and RPBE on small cells, these settings gave forces within 0.5% of those at 600 eV with the default cores.", "binding_energy_eV": {"PBEsol": 0.11, "r²SCAN": 0.08, "RPBE": 0.07}, "agreement": "All find attraction. They span 0.04 eV, or 46% of their mean size.", "by_place": {"about": "PBEsol's binding at each unlike place that it relaxed, on the relaxations' mesh, plus the finer meshes' change of the best place's binding. So the other rows can be 0.1 eV off.", "columns": ["x from the core's middle (Å)", "y", "the clean site's volume (% over the crystal's)", "nearest atoms", "binding (eV)"], "rows": [[-3.4, -0.4, -1.3, "11 Au at 2.68–2.88 Å", 0.11], [-5.8, -0.3, -1.2, "11 Au at 2.68–2.88 Å", 0.1], [-1.1, -0.3, -1.2, "12 Au at 2.68–3.28 Å", 0.09], [-15.5, 0.1, -0.1, "12 Au at 2.78–2.90 Å", 0.01, "between the dislocations"], [-3.2, 2.2, 4.7, "12 Au at 2.74–3.26 Å", -0.12]]}, "structures_in_PBEsol": {"about": "Of the main states. Atoms are given in Å from the guest, with z along the line, and at the core y normal to {111}. The crystal's nearest neighbours are 2.89 Å apart. A Löwdin charge depends on its basis, and suits only a comparison of the two places.", "clean_core": {"atoms_unlike_the_crystal's_by_common_neighbour_analysis_in_2.89_ang_of_line": {"hcp": 7, "other": 5}}, "at_the_core": {"ang_from_the_core's_middle": 3.5, "side": "the extra half-plane's (compressed)", "clean_site's_Voronoi_volume_percent_over_the_crystal's": -1.3, "nearest_atoms": "11 Au at 2.68–2.88 Å", "ang_off_its_site": 0.05, "host_atoms_that_moved_over_0.3_bonds": 0, "Lowdin_charge_e": 0.35, "moment_added_to_the_cell_muB": 0.0, "atoms": ["Cu 0.00 0.00 0.00", "Au 2.29 0.09 1.38", "Au -2.29 0.10 -1.38", "Au 2.30 0.09 -1.43", "Au -2.30 0.09 1.44", "Au 0.19 2.37 -1.39", "Au 0.19 2.38 1.43", "Au 0.73 -2.33 1.35", "Au -1.67 -2.32 -0.04", "Au 0.00 0.02 -2.87", "Au 0.00 0.02 2.88", "Au 0.73 -2.34 -1.50", "Au -2.47 2.51 0.07", "Au 2.85 2.49 0.00", "Au 3.16 -2.34 -0.12", "Au -1.69 -2.36 2.85", "Au -1.69 -2.36 -2.92"]}, "in_the_perfect_crystal": {"nearest_atoms": "12 Au at 2.83–2.85 Å", "ang_off_its_site": 0.0, "host_atoms_that_moved_over_0.3_bonds": 0, "Lowdin_charge_e": 0.36, "moment_added_to_the_cell_muB": 0.0, "atoms": ["Cu 0.00 0.00 0.00", "Au -1.64 -2.31 0.00", "Au 0.82 -2.31 -1.42", "Au -0.82 2.31 -1.42", "Au 1.64 2.31 0.00", "Au -0.82 2.31 1.42", "Au -2.45 0.00 -1.42", "Au 0.82 -2.31 1.42", "Au 2.45 0.00 -1.42", "Au 2.45 0.00 1.42", "Au -2.45 0.00 1.42", "Au 0.00 0.00 2.85", "Au 0.00 0.00 -2.85", "Au 3.33 -2.35 0.00", "Au -3.33 2.36 0.00", "Au -1.67 -2.36 -2.89", "Au 1.67 2.36 -2.89", "Au -1.67 -2.36 2.89", "Au 1.67 2.36 2.89"]}}, "run_times": ["PBEsol relaxation of the host alone in the dipole's cell, with a search for lower electronic states, in our DFT code (630 atoms): 240 s on one H200.", "a search of a defect's sites and shapes, with the learned potential PET-MAD, 2 runs (243 to 630 atoms): 120 to 197 s each on 16 vCPUs (AMD EPYC, Intel Xeon).", "PBEsol relaxation of the defect in the dipole's cell, with a search for lower electronic states, in our DFT code, 5 runs (630 atoms): 160 to 167 s each on one H100.", "PBEsol single point of the host alone in the dipole's cell, on a finer mesh, in our DFT code (630 atoms): 78 s on one H200.", "PBEsol single point of the defect in the dipole's cell, on a finer mesh, in our DFT code, 3 runs (630 atoms): 170 to 172 s each on one H100.", "r²SCAN single point of the defect in the dipole's cell, with a search for lower electronic states, in our DFT code (630 atoms): 230 s on one H100.", "r²SCAN single point of the host alone in the dipole's cell, with a search for lower electronic states, in our DFT code (630 atoms): 214 s on one H100.", "RPBE single point of the defect in the dipole's cell, with a search for lower electronic states, in our DFT code (630 atoms): 152 s on one H100.", "RPBE single point of the host alone in the dipole's cell, with a search for lower electronic states, in our DFT code (630 atoms): 135 s on one H100.", "PBEsol relaxation of the host alone in the perfect supercell, with a search for lower electronic states, in our DFT code (243 atoms): 644 s on 16 vCPUs (AMD EPYC).", "PBEsol relaxation of the defect in the perfect supercell, with a search for lower electronic states, in our DFT code (243 atoms): 27 s on one H100.", "PBEsol single point of the host alone in the perfect supercell, on a finer mesh, in our DFT code (243 atoms): 26 s on one H100.", "PBEsol single point of the defect in the perfect supercell, on a finer mesh, in our DFT code (243 atoms): 26 s on one H100.", "r²SCAN single point of the defect in the perfect supercell, with a search for lower electronic states, in our DFT code (243 atoms): 33 s on one H100.", "r²SCAN single point of the host alone in the perfect supercell, with a search for lower electronic states, in our DFT code (243 atoms): 846 s on 16 vCPUs (AMD EPYC).", "RPBE single point of the defect in the perfect supercell, with a search for lower electronic states, in our DFT code (243 atoms): 23 s on one H100.", "RPBE single point of the host alone in the perfect supercell, with a search for lower electronic states, in our DFT code (243 atoms): 603 s on 16 vCPUs (AMD EPYC)."]}